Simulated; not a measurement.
{"material": "Pm-3m RuAl(110) on I-42d CuPN₂(110)", "family": "metals on semiconductors and insulators", "design": {"substrate": "CuPN2", "film": "RuAl", "fit": 1}, "method": "One abrupt interface between two stoichiometric slabs in vacuum, at 0 K, with the film strained to the substrate. Indices are on the axes of each space group's standard setting. Each crystal was relaxed beforehand in r²SCAN+rVV10 in VASP. The learned potential PET-MAD ranked its faces and endings, and with D3 chose the arrangement, and but for magnetic metals and some other magnets set the film's thinning and inner displacements and each slab's far face, which DFT holds as they are. r²SCAN+rVV10 in our DFT code (PAW, 480 eV, dipole correction) relaxed up to 6 Å on each side of the interface, and the same atoms of each slab alone, for up to three pairs of endings. The values are those of the pair with the highest work of separation less the cost of its two cuts, which is the potential's less what the bare slabs gain in DFT. Band edges are those of the unstrained bulk crystals in HSE06, plus any spin–orbit shift from r²SCAN in VASP, lined up by the atoms' potentials in each slab's middle, and followed to the interface along any field there.", "check_against_measurements": {"summary": "The barriers were compared with published measurements on 249 pairs, whatever face was measured and with a pair's two barriers related by its measured gap, and were 0.45 eV off for electrons and 0.53 for holes (root mean square), with the largest misses on wide gaps. Their differences between two substrates under one metal beat predicting none, though for electrons only narrowly without the gaps of over 5 eV, but those between two metals on one substrate didn't: they were 0.44 eV off against 0.38, though 70% of those measured at 0.2 eV or more had the right sign. The works were compared with those of 62 pairs, mostly from liquid drops on ceramics or glass and then raised by 28% (the median by which the solid metals' calculated surface energies exceed their liquids' measured surface tensions), and were 0.76 J/m² too high on average, most of all on nitrides, SiC and diamond, and their differences were worse than predicting none (1.04 against 0.54 J/m²). The dipole is unchecked. Where two metals' barriers were calculated to differ by 0.65 eV or more, the measured difference was typically a third of that, so a ranking of metals is the calculation's, and may not hold in real contacts. The 25 electron barriers that were calculated at 0.6 eV or less, with 1.5 eV or more for holes, were 0.5 eV too low on average. About a fifth of the library was added after this comparison: most of its magnets, ordered alloys and semimetals, every crystal of over 24 atoms, and those with Pr, Nd or a noble gas. Eleven electron barriers with those metals, seven of them Cr's, were then 0.77 eV off, or 0.43 without Cr on BN, which was 2.2 eV too low. Three more were stopped unfinished.", "properties": {"electron barrier": {"bar": "missed, with an error in a change of substrate of 0.63 eV, against a bar of 0.40 and 1.31 for predicting no change", "least_change_taken_as_resolved": "0.65 eV"}, "hole barrier": {"bar": "missed, with an error in a change of substrate of 0.80 eV, against a bar of 0.40 and 1.71 for predicting no change", "least_change_taken_as_resolved": "0.8 eV"}}, "failed": {"a barrier's change between two metals on one substrate": "an error of 0.44 eV, against a bar of 0.40 and 0.38 for predicting no change", "work of separation": "an error in a change of 1.04 J/m², against a bar of 0.45 and 0.54 for predicting no change"}}, "known_limit": "Against measurements of liquid metals on crystals with a gap, this method's works of separation did worse than predicting no change. They are those of ideal, clean faces, and can be many times the measured ones, above all on diamond, SiC and nitrides. Our DFT code often warns that a k-mesh, which is shifted off Γ, lacks the crystal's symmetry. For 107 bulk crystals with that warning, the HSE06 gaps were within 0.1 eV of VASP's. Its effect on the slabs is untested.", "warnings": ["Nothing tests how far the two crystals would react in time, or whether this interface could be grown. Other faces, endings or oxygen contents can give very different values."], "caution": "Some of these results are doubtful; see the notes after them.", "substrate": {"formula": "CuPN2", "space_group": "I-42d", "lattice_lengths_A": [4.45, 4.45, 7.667], "face": "(110)", "cells_in_the_ending": 1, "outer_planes_before_relaxing": "CuPN, N at 0.5 Å, CuPN at 1.8 Å, N at 2.1 Å", "on_the_relaxed_bare_face": "each element's outermost atom lies at a depth of 0.0 Å for N, 0.2 Å for Cu and 0.9 Å for P", "hse06_gap_eV": 3.29, "r2scan_rvv10_gap_without_spin_orbit_coupling_eV": 2.12, "spin_orbit_coupling_included": true, "bare_ionisation_energy_eV": 6.5, "bare_electron_affinity_eV": 3.21}, "film": {"formula": "RuAl", "space_group": "Pm-3m", "lattice_lengths_A": [2.979, 2.979, 2.979], "face": "(110)", "cells_in_the_ending": 1, "outer_planes_before_relaxing": "RuAl, RuAl at 2.1 Å", "on_the_relaxed_bare_face": "each element's outermost atom lies at a depth of 0.0 Å for Ru and 0.0 Å for Al", "note": "The lattice lengths are the unstrained crystal's, and the bare levels the strained film's.", "bare_work_function_eV": 4.87}, "fit": "4 cells of RuAl(110) on 2 of CuPN₂(110), with [1-1-1] along [1-11], in 48.3 Å² and 144 atoms; the film is strained by +0.5% and −4.3% in the plane and +1.5% along its normal", "values": {"electron_barrier_eV": 2.1, "hole_barrier_eV": 1.19, "work_of_separation_J_per_m2": 2.81, "shortest_distance_across_A": 1.9, "interface_dipole_eV": -0.44}, "standard_errors": {}, "definitions": {"electron_barrier_eV": "The substrate's conduction edge less the Fermi level.", "hole_barrier_eV": "The Fermi level less the substrate's valence edge.", "work_of_separation_J_per_m2": "The energy to part the interface into two relaxed slabs, with the film still strained.", "shortest_distance_across_A": "The shortest distance between an atom of the substrate and one of the film.", "interface_dipole_eV": "How far joining raises the film's levels against the substrate's, from where a common vacuum level puts them."}, "search": ["the learned potential PET-MAD, with D3's dispersion, relaxed 32 placings, and has a work of separation of 2.96 J/m² for this one", "CuPN₂ ends, before relaxing and in one cell of its face, in CuPN, N at 0.5 Å, CuPN at 1.8 Å, N at 2.1 Å", "RuAl ends, before relaxing and in one cell of its face, in RuAl, RuAl at 2.1 Å"], "other_endings": [], "bonding": "shortest distance across 1.90 Å (Al–N, the film's atom first); contacts within 1.17 times their covalent radii and 0.7 Å of both atoms' shortest: Al–N 2.1 per nm² at 1.90 Å, Ru–N 8.3 per nm² at 2.20–2.53 Å, Ru–P 6.2 per nm² at 2.20–2.59 Å, Al–Cu 8.3 per nm² at 2.36–2.93 Å, Ru–Cu 10.4 per nm² at 2.48–2.88 Å", "structure": {"cell_A": [[4.96, 0.0, 0.0], [-1.934, 9.729, 0.0], [0.0, 0.0, 44.8]], "symbols": "N Cu P N N Cu P N N Cu P N N Cu P N N Cu P N N Cu P N N Cu P N N Cu P N N Cu P N N Cu P N N Cu P N N Cu P N N Cu P N N Cu P N N Cu P N N Cu P N N Cu P N N Cu P N N Cu P N N Cu P N N Cu P N N Cu P N N Cu P N N Cu P N Ru Al Ru Al Ru Al Ru Al Ru Al Ru Al Ru Al Ru Al Ru Al Ru Al Ru Al Ru Al Ru Al Ru Al Ru Al Ru Al Ru Al Ru Al Ru Al Ru Al Ru Al Ru Al Ru Al Ru Al", "substrate_atoms": 96, "positions_from_the_learned_potential_A": [[1.18, 3.25, 7.15], [-0.23, 2.08, 7.44], [1.59, 4.46, 8.01], [4.01, 0.34, 7.92], [1.55, 0.5, 8.95], [2.03, 2.5, 8.95], [3.98, 4.86, 9.22], [3.9, 3.24, 9.49], [4.37, 0.81, 10.54], [1.51, 4.85, 10.77], [-0.48, 2.44, 10.78], [1.1, 2.83, 11.02], [3.57, 2.84, 12.1], [-0.97, 4.86, 12.34], [2.0, 2.43, 12.34], [1.91, 0.81, 12.6], [1.42, 3.25, 13.64], [-0.48, 2.43, 13.91], [1.51, 4.86, 13.91], [4.05, 0.4, 14.18], [1.57, 0.4, 15.22], [2.0, 2.43, 15.48], [-0.97, 4.86, 15.48], [3.9, 3.25, 15.75], [4.39, 0.81, 16.79], [1.51, 4.86, 17.06], [-0.48, 2.43, 17.06], [1.09, 2.83, 17.32], [3.57, 2.83, 18.36], [-0.97, 4.86, 18.63], [2.0, 2.43, 18.63], [1.91, 0.81, 18.9], [1.42, 3.25, 19.94], [-0.48, 2.41, 20.19], [1.52, 4.87, 20.2], [4.07, 0.41, 20.46], [1.59, 0.38, 21.51], [2.06, 2.37, 21.74], [-0.96, 4.86, 21.75], [3.94, 3.24, 22.0], [4.47, 0.83, 23.09], [1.54, 4.87, 23.24], [-0.36, 2.44, 23.3], [1.2, 2.92, 23.5], [3.74, 2.86, 24.62], [2.3, 9.69, 24.91], [2.09, 2.77, 24.92], [1.83, 1.25, 25.49], [0.21, 8.11, 7.15], [-1.2, 6.94, 7.44], [0.62, 9.32, 8.01], [3.05, 5.21, 7.92], [0.58, 5.37, 8.95], [1.07, 7.37, 8.95], [3.02, 9.72, 9.22], [2.93, 8.1, 9.49], [3.4, 5.68, 10.54], [0.54, 9.71, 10.77], [-1.45, 7.3, 10.78], [0.13, 7.69, 11.02], [2.61, 7.71, 12.1], [-1.93, 9.73, 12.34], [1.03, 7.3, 12.34], [0.94, 5.68, 12.6], [0.46, 8.11, 13.64], [-1.45, 7.3, 13.91], [0.55, 9.73, 13.91], [3.08, 5.27, 14.18], [0.6, 5.27, 15.22], [1.03, 7.3, 15.48], [-1.93, 9.73, 15.48], [2.94, 8.11, 15.75], [3.42, 5.68, 16.79], [0.55, 9.73, 17.06], [-1.45, 7.3, 17.06], [0.12, 7.7, 17.32], [2.6, 7.7, 18.36], [-1.93, 9.73, 18.63], [1.03, 7.3, 18.63], [0.94, 5.68, 18.9], [0.46, 8.11, 19.94], [-1.45, 7.32, 20.21], [2.48, 0.0, 20.22], [3.08, 5.28, 20.45], [0.59, 5.32, 21.49], [0.97, 7.36, 21.82], [0.03, 0.01, 21.78], [2.88, 8.11, 22.03], [3.4, 5.65, 23.07], [-0.12, 9.42, 24.55], [3.41, 7.27, 23.34], [0.01, 7.72, 23.66], [2.49, 7.6, 24.64], [3.87, 4.9, 25.04], [0.95, 7.06, 24.9], [0.82, 5.42, 25.09], [0.24, 2.86, 37.65], [2.72, 2.86, 37.6], [3.58, 1.65, 35.5], [-0.62, 4.08, 35.54], [0.24, 2.86, 33.41], [2.72, 2.86, 33.39], [3.59, 1.65, 31.26], [-0.62, 4.07, 31.29], [0.23, 2.87, 29.13], [2.7, 2.85, 29.12], [3.47, 1.71, 26.85], [-0.69, 4.06, 27.22], [3.48, 5.29, 37.65], [1.0, 5.3, 37.6], [1.86, 4.08, 35.5], [2.61, 6.51, 35.54], [3.47, 5.3, 33.41], [0.99, 5.3, 33.39], [1.86, 4.07, 31.27], [2.61, 6.52, 31.3], [3.47, 5.29, 29.18], [1.0, 5.3, 29.17], [1.79, 4.2, 26.63], [2.71, 6.52, 27.16], [1.75, 7.73, 37.65], [-0.73, 7.73, 37.6], [0.13, 6.51, 35.5], [0.89, 8.94, 35.54], [1.75, 7.73, 33.41], [-0.73, 7.73, 33.39], [0.13, 6.51, 31.28], [0.89, 8.95, 31.27], [1.76, 7.71, 29.17], [-0.72, 7.73, 29.18], [0.21, 6.49, 26.91], [0.94, 8.92, 27.16], [1.96, 0.43, 37.65], [4.44, 0.43, 37.6], [-1.59, 8.94, 35.5], [1.1, 1.65, 35.54], [1.96, 0.43, 33.41], [4.44, 0.43, 33.39], [-1.59, 8.95, 31.27], [1.11, 1.64, 31.27], [1.96, 0.44, 29.12], [4.43, 0.43, 29.11], [-1.55, 8.88, 26.99], [0.96, 1.64, 27.13]], "relaxed_positions_A": [[1.18, 3.25, 7.15], [-0.23, 2.08, 7.44], [1.59, 4.46, 8.01], [4.01, 0.34, 7.92], [1.55, 0.5, 8.95], [2.03, 2.5, 8.95], [3.98, 4.86, 9.22], [3.9, 3.24, 9.49], [4.37, 0.81, 10.54], [1.51, 4.85, 10.77], [-0.48, 2.44, 10.78], [1.1, 2.83, 11.02], [3.57, 2.84, 12.1], [-0.97, 4.86, 12.34], [2.0, 2.43, 12.34], [1.91, 0.81, 12.6], [1.42, 3.25, 13.64], [-0.48, 2.43, 13.91], [1.51, 4.86, 13.91], [4.05, 0.4, 14.18], [1.57, 0.4, 15.22], [2.0, 2.43, 15.48], [-0.97, 4.86, 15.48], [3.9, 3.25, 15.75], [4.39, 0.81, 16.79], [1.51, 4.86, 17.06], [-0.48, 2.43, 17.06], [1.09, 2.83, 17.32], [3.57, 2.83, 18.36], [-0.97, 4.86, 18.63], [2.0, 2.43, 18.63], [1.91, 0.81, 18.9], [1.42, 3.25, 19.94], [-0.48, 2.42, 20.19], [1.51, 4.86, 20.19], [4.06, 0.41, 20.47], [1.58, 0.38, 21.52], [2.04, 2.37, 21.77], [-0.97, 4.85, 21.76], [3.94, 3.23, 22.02], [4.46, 0.82, 23.12], [1.51, 4.87, 23.26], [-0.39, 2.43, 23.32], [1.17, 2.91, 23.56], [3.7, 2.86, 24.64], [2.31, 9.66, 24.92], [2.06, 2.73, 24.97], [1.82, 1.2, 25.54], [0.21, 8.11, 7.15], [-1.2, 6.94, 7.44], [0.62, 9.32, 8.01], [3.05, 5.21, 7.92], [0.58, 5.37, 8.95], [1.07, 7.37, 8.95], [3.02, 9.72, 9.22], [2.93, 8.1, 9.49], [3.4, 5.68, 10.54], [0.54, 9.71, 10.77], [-1.45, 7.3, 10.78], [0.13, 7.69, 11.02], [2.61, 7.71, 12.1], [-1.93, 9.73, 12.34], [1.03, 7.3, 12.34], [0.94, 5.68, 12.6], [0.46, 8.11, 13.64], [-1.45, 7.3, 13.91], [0.55, 9.73, 13.91], [3.08, 5.27, 14.18], [0.6, 5.27, 15.22], [1.03, 7.3, 15.48], [-1.93, 9.73, 15.48], [2.94, 8.11, 15.75], [3.42, 5.68, 16.79], [0.55, 9.73, 17.06], [-1.45, 7.3, 17.06], [0.12, 7.7, 17.32], [2.6, 7.7, 18.36], [-1.93, 9.73, 18.63], [1.03, 7.3, 18.63], [0.94, 5.68, 18.9], [0.46, 8.11, 19.94], [-1.44, 7.31, 20.2], [2.48, 0.0, 20.22], [3.08, 5.27, 20.46], [0.59, 5.3, 21.49], [0.96, 7.33, 21.82], [0.02, 0.01, 21.79], [2.88, 8.11, 22.04], [3.39, 5.64, 23.08], [-0.12, 9.42, 24.54], [3.41, 7.26, 23.33], [0.02, 7.69, 23.67], [2.48, 7.61, 24.64], [3.91, 4.88, 25.11], [0.96, 7.06, 24.93], [0.86, 5.4, 25.11], [0.25, 2.87, 37.7], [2.73, 2.87, 37.65], [3.59, 1.65, 35.56], [-0.61, 4.09, 35.6], [0.25, 2.87, 33.46], [2.73, 2.87, 33.45], [3.59, 1.65, 31.3], [-0.62, 4.08, 31.34], [0.25, 2.88, 29.19], [2.72, 2.86, 29.16], [3.48, 1.71, 26.89], [-0.65, 4.06, 27.28], [3.49, 5.3, 37.7], [1.01, 5.3, 37.65], [1.87, 4.09, 35.56], [2.62, 6.52, 35.6], [3.49, 5.3, 33.46], [1.01, 5.3, 33.45], [1.86, 4.08, 31.31], [2.62, 6.53, 31.34], [3.47, 5.3, 29.21], [1.0, 5.32, 29.2], [1.83, 4.21, 26.69], [2.72, 6.55, 27.2], [1.76, 7.74, 37.7], [-0.72, 7.74, 37.65], [0.14, 6.52, 35.56], [0.9, 8.95, 35.6], [1.76, 7.74, 33.46], [-0.72, 7.74, 33.45], [0.14, 6.52, 31.32], [0.9, 8.95, 31.31], [1.79, 7.74, 29.2], [-0.7, 7.73, 29.21], [0.2, 6.52, 26.93], [0.97, 8.95, 27.2], [1.97, 0.44, 37.7], [4.45, 0.44, 37.65], [-1.58, 8.95, 35.56], [1.11, 1.66, 35.6], [1.97, 0.44, 33.46], [4.45, 0.44, 33.45], [-1.58, 8.96, 31.31], [1.11, 1.65, 31.32], [1.96, 0.44, 29.15], [4.44, 0.45, 29.15], [-1.52, 8.91, 27.0], [0.97, 1.68, 27.18]], "largest_force_eV_per_A": 0.018}, "notes_on_the_results": {"warnings": ["The joined cell has rearranged, moving an atom of Cu in CuPN₂ by 1.4 Å, and another search could end elsewhere.", "The crystals have begun to react or mix, and the values include that. These atoms have lost at least half of their shortest bonds to their own crystal, and are bonded to the other: 1 Cu of CuPN₂ (from N to Ru)."]}, "run_times": ["structure search with the learned potential PET-MAD and D3 (144 atoms): 232 s on 16 vCPUs (AMD EPYC).", "r²SCAN+rVV10 potentials and edges of a bulk crystal in our DFT code (8 atoms): 6 s on 16 vCPUs (AMD EPYC).", "HSE06 band edges of a bulk crystal in our DFT code (8 atoms): 8 s on 16 vCPUs (AMD EPYC).", "r²SCAN+rVV10 relaxation of a slab in our DFT code, 3 runs (48 to 144 atoms): 41 to 238 s each on 16 vCPUs (AMD EPYC, Intel Xeon).", "r²SCAN+rVV10 single point of a slab in our DFT code, 3 runs (48 to 144 atoms): 91 to 549 s each on 16 vCPUs (Intel Xeon)."]}